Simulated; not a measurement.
{"property": "local vibrational modes of a defect", "host": "monoclinic ZrO₂", "formula": "ZrO2", "defect": "Cl on a site of O", "symbol": "Cl_O", "charge": "0", "space_group_of_the_host": "P2_1/c", "series": ["Local modes of an atom on a site of O in monoclinic ZrO₂", "Local modes of Cl_O in monoclinic ZrO₂, by charge", "Local modes of Cl_O(0) across hosts"], "method": "Every value is calculated by DFT, and not measured, in the plane-wave PAW program VASP 6.6.1, and is in the meta-GGA r²SCAN unless it's under another method's name. The cell has 72 sites, on the lattice of r²SCAN in our DFT code, with one mean-value k-point, a cutoff of 500 eV and the PAW files Cl_GW, O_GW_new and Zr_sv_GW. Each run began with a rough one in PBEsol. The form and spin that it starts from were the lowest at this charge in HSE06, in a search of many sites, shapes and spins in our DFT code, on an earlier build, in which this charge is stable for some Fermi levels. That leaves out states whose carrier spreads into the host's bands. Such a search misses a lower form in about 4% of cases. r²SCAN relaxed that start, and moved the light atom (Cl#1) by ±0.02 Å along three axes. The other force constants began as the perfect supercell's in r²SCAN, with guessed springs for new bonds. Those that a local mode needs were then calculated, by further moves along it, until at least 95% of it lay along calculated moves. That analysis is by our own code. To compare methods, the screened hybrid HSE06 and the GGAs PBEsol and RPBE were each set to relax the defect in that cell, and to move one light atom there along its stiffest axis. All keep that one lattice. Each method's own would change its values. There is no dispersion term, spin–orbit coupling, temperature or zero-point expansion of the lattice.", "lab_check": "For modes of heavier atoms, r²SCAN passed a check against 45 measured lines in semiconductors, with none in an oxide. It found no mode for one. Its harmonic values of the rest were 2.0% off on average and 9% at worst, and its changes between defects in one host were 8% off, with the right sign in 269 of the 270 that were over 3%. HSE06 was about 2% off, and PBEsol and RPBE 3 to 4% too low. Over both H and heavier atoms, 45 isotope shifts were 4.6% off. Most of the measured lines were read in abstracts, reviews and tables, and no mode in a gap of the host's bands was among them.", "known_error": "In 95 defects in oxides, nitrides and other crystals with wide gaps, a cell of about twice this size changed local modes by 0.5% on average and 2.6% at most, but for one that relaxed otherwise. A 2×2×2 k-mesh changed those of about 120 defects by 0.2% on average and 3% at most. Harder PAW files at 950 eV changed 115 defects' modes by 0.5% on average and 7% at most. Moving every atom changed three defects' by at most 0.2%. A mode near a band's edge can count as local in one cell and not in another, and one can be missed if it's weakly localised, above all in a gap, or if it lies mostly on a displaced neighbour. Under 1,000 cm⁻¹ HSE06's values, which come from its forces, are now and then rough. ", "definitions": "A local mode here lies outside the perfect crystal's phonon bands (over 1% above their top, or in a gap and 2.5% clear of them), and has at least 30% of its kinetic energy on the light atoms and their neighbours. The defect's other atoms may have modes of their own, which are given apart, and only where they were calculated and lie over 2% above the bands. The point group is that of the atoms within about 3 Å of the defect, to 0.05 Å. Modes that it makes degenerate are given as one, at their mean, since the cell's shape and its k-points can split them, and can lower the point group too. Wavenumbers are harmonic unless they're called anharmonic, and are for each element's commonest isotope. Whether a mode shows in infrared absorption or Raman scattering isn't calculated. A light atom's force constants and own wavenumbers are with every other atom held, along its three principal axes, and aren't lines of a spectrum. Its quartiles are those of the wavenumbers among which its kinetic energy along that axis is shared once all atoms move. Inside the host's bands these are rough, since they rest mostly on the perfect crystal's force constants, and are no sharp lines. A small v is a vacancy.", "notes": ["In its shape's description a list of an atom's neighbours stops at twelve, so more can lie within its range of lengths."], "structure_in_r²SCAN": {"shape": "One Cl lies 0.71 Å from a 3-fold site of O, with 3 Zr at 2.43 to 2.65 Å and 9 O at 2.63 to 3.03 Å.", "point_group": "C1", "atoms_Å": {"Cl#1": "0.000 0.000 0.000", "Zr#2": "-2.251 0.879 0.300", "Zr#3": "1.137 -2.145 -0.226", "O#4": "-0.917 2.444 -0.356", "Zr#5": "0.576 0.329 2.563", "O#6": "2.049 -0.890 1.498", "O#7": "0.385 -1.476 -2.253", "O#8": "1.639 1.863 1.309", "O#9": "-1.230 1.328 2.167", "O#10": "-2.625 -0.727 -1.154", "O#11": "2.614 -0.821 -1.138", "O#12": "-0.748 -2.886 -0.371", "O#13": "2.086 1.742 -1.349"}, "largest_force_left_eV/Å": 0.007}, "electrons_in_r²SCAN": {"net_spin_μB": 1, "moments_in_the_atoms'_spheres_μB": {"Zr#2": 0.24}, "least_gap_within_one_spin_at_the_k_point_eV": 0.4, "energies_of_other_net_spins_above_it_unrelaxed_eV": {"3 μB": 4.43}}, "top_of_the_host's_phonon_bands_in_r²SCAN": "806 cm⁻¹, from the force constants of a perfect cell of 144 sites. Those lack the long-range field of the longest longitudinal optical waves, which may lie higher, or in a gap. Without that field a gap among the optical bands can also close, and a mode in it then isn't listed.", "local_modes": "In r²SCAN none was found about Cl#1, whose motion is shared among the host's own modes, or only weakly localised.", "light_atoms_in_r²SCAN": [{"atom": "Cl#1", "neighbours_Å": {"Zr#2": 2.435, "Zr#3": 2.438, "O#4": 2.635, "Zr#5": 2.648, "O#6": 2.69, "O#7": 2.721, "O#8": 2.805, "O#9": 2.824, "O#10": 2.958, "O#11": 2.967, "O#12": 3.005, "O#13": 3.034}, "principal_axes": [{"axis": "-0.70 0.70 0.12", "force_constant_eV/Å²": 24.1, "own_wavenumber_cm⁻¹": 433, "quartiles_cm⁻¹": [410, 440, 480]}, {"axis": "0.58 0.46 0.68", "force_constant_eV/Å²": 9.53, "own_wavenumber_cm⁻¹": 272, "quartiles_cm⁻¹": [210, 250, 300]}, {"axis": "-0.42 -0.55 0.73", "force_constant_eV/Å²": 4.63, "own_wavenumber_cm⁻¹": 190, "quartiles_cm⁻¹": [120, 150, 190]}]}], "own_wavenumber_of_Cl#1_along_its_stiffest_axis": {"by_method_cm⁻¹": {"r²SCAN": 433, "HSE06": 435, "PBEsol": 423, "RPBE": 423}, "methods'_range_as_%_of_their_mean": 2.8}, "bonds_by_method_Å": {"mean from Cl#1 to Zr#2 and Zr#3": {"r²SCAN": 2.437, "HSE06": 2.432, "PBEsol": 2.433, "RPBE": 2.439}}, "host_crystal": {"primitive_cell_Å": ["5.1534 0.0000 -0.0098", "0.0000 5.2249 0.0000", "-0.8617 0.0000 5.2606"], "supercell_matrices": {"72 sites": [[-1, 1, 1], [-1, -1, 1], [1, 0, 2]]}}, "run_times": ["r²SCAN relaxation, force constants and local modes, in VASP, in the small cell (72 atoms): 3,140 s on 16 vCPUs (AMD EPYC).", "HSE06 relaxation and displacements, in VASP, in the small cell (72 atoms): 5,473 s on 32 vCPUs (Intel Xeon).", "PBEsol relaxation and displacements, in VASP, in the small cell (72 atoms): 1,183 s on 16 vCPUs (AMD EPYC).", "RPBE relaxation and displacements, in VASP, in the small cell (72 atoms): 899 s on 16 vCPUs (Intel Xeon).", "r²SCAN single point at another spin, in VASP, in the small cell (72 atoms): 151 s on 16 vCPUs (AMD EPYC)."]}